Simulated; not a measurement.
{"series": "Adsorption of the compounds MCl4 on bare α-Al₂O₃(0001)", "what_changes": "the central atom M", "about": "These values are gathered from the members' own records, and the series may have further members that aren't given here. A pair of members is compared in the methods that have both. The methods disagree on it if two put it in opposite orders, each by more than any stated margin, and it's otherwise too close to tell if one is within that margin. Signs are counted likewise. A percentage is null where the mean size is within the margin. Agreement between methods doesn't show that they're right.", "quantities": [{"quantity": "adsorption energy, in eV", "methods_and_checks": ["Plane-wave PAW DFT, with one adsorbate in a periodic slab's cell. A learned potential proposed the poses, r²SCAN+rVV10 relaxed the best, and the other functionals took its lowest structure, which they relaxed again on metals and left as it was elsewhere, so another form may be lower in them. Each value is for the lowest structure found in which the adsorbate stays whole, counted from the clean slab and the free adsorbate, and is negative for binding. A member that reacted in every start, or in effect in its lowest structure, is missing. Reactions weren't searched for and no barrier was calculated, so a member with no remark on a lower product may be only metastable too. Members can also differ in their cell, as each one's coverage shows, and unlike surfaces in their slab's thickness and in how fully they're ended."], "members": [{"member": "SiCl4", "note": "0.7 per nm²; Cl bonded to the surface's Al at 2.48 Å; the search also met a lower product of a reaction, at -2.23 eV in r²SCAN+rVV10; its class is unchecked against measurements", "r²SCAN+rVV10": -0.71, "rev-vdW-DF2": -0.61, "RPBE-D3": -0.64, "HSE06-D3": -0.9, "ωB97M-V": -0.74}, {"member": "TiCl4", "note": "0.7 per nm²; Ti bonded to the surface's O at 1.96 Å, with 2 Ti–Cl bonds much stretched; its class is unchecked against measurements; its own record has a doubt", "r²SCAN+rVV10": -3.48, "rev-vdW-DF2": -3.15, "RPBE-D3": -3.04, "HSE06-D3": -3.72, "ωB97M-V": -3.47}, {"member": "GeCl4", "note": "0.7 per nm²; Cl partly bonded to the surface's Al at 2.74 Å; the search also met a lower product of a reaction, at -1.97 eV in r²SCAN+rVV10; its class is unchecked against measurements", "r²SCAN+rVV10": -0.78, "rev-vdW-DF2": -0.66, "RPBE-D3": -0.62, "HSE06-D3": -0.95, "ωB97M-V": -0.81}, {"member": "ZrCl4", "note": "0.7 per nm²; Zr bonded to the surface's O at 2.08 Å; its class is unchecked against measurements", "r²SCAN+rVV10": -4.38, "rev-vdW-DF2": -3.99, "RPBE-D3": -3.77, "HSE06-D3": -4.66, "ωB97M-V": -4.51}, {"member": "SnCl4", "note": "0.7 per nm²; Cl bonded to the surface's Al at 2.23 Å, with 1 Sn–Cl bond much stretched; the search also met a lower product of a reaction, at -4.16 eV in r²SCAN+rVV10; its class is unchecked against measurements; its own record has a doubt", "r²SCAN+rVV10": -2.45, "rev-vdW-DF2": -2.16, "RPBE-D3": -2.02, "HSE06-D3": -2.53, "ωB97M-V": -2.33}, {"member": "HfCl4", "note": "0.7 per nm²; Hf bonded to the surface's O at 2.07 Å; the search also met a lower product of a reaction, at -4.51 eV in r²SCAN+rVV10; its class is unchecked against measurements", "r²SCAN+rVV10": -4.37, "rev-vdW-DF2": -3.95, "RPBE-D3": -3.69, "HSE06-D3": -4.61, "ωB97M-V": -4.49}], "agreement": {"margin": 0.05, "all methods": {"on_each_member's_sign": {"agree": 6, "disagree": 0}, "on_each_pair's_order": {"agree": 13, "disagree": 0, "too_close_to_tell": 2}}, "rev-vdW-DF2 against r²SCAN+rVV10": {"on_each_member's_sign": {"agree": 6, "disagree": 0}, "on_each_pair's_order": {"agree": 13, "disagree": 0, "too_close_to_tell": 2}, "mean_difference": 0.275, "mean_absolute_difference_as_percent_of_the_mean_size": 10.2, "mean_absolute_difference_in_changes_between_members_as_percent_of_their_mean_size": 8.1}, "RPBE-D3 against r²SCAN+rVV10": {"on_each_member's_sign": {"agree": 6, "disagree": 0}, "on_each_pair's_order": {"agree": 13, "disagree": 0, "too_close_to_tell": 2}, "mean_difference": 0.398, "mean_absolute_difference_as_percent_of_the_mean_size": 14.8, "mean_absolute_difference_in_changes_between_members_as_percent_of_their_mean_size": 14.6}, "HSE06-D3 against r²SCAN+rVV10": {"on_each_member's_sign": {"agree": 6, "disagree": 0}, "on_each_pair's_order": {"agree": 13, "disagree": 0, "too_close_to_tell": 2}, "mean_difference": -0.2, "mean_absolute_difference_as_percent_of_the_mean_size": 7.4, "mean_absolute_difference_in_changes_between_members_as_percent_of_their_mean_size": 4.2}, "ωB97M-V against r²SCAN+rVV10": {"on_each_member's_sign": {"agree": 6, "disagree": 0}, "on_each_pair's_order": {"agree": 14, "disagree": 0, "too_close_to_tell": 1}, "mean_difference": -0.03, "mean_absolute_difference_as_percent_of_the_mean_size": 2.7, "mean_absolute_difference_in_changes_between_members_as_percent_of_their_mean_size": 5.4}}}]}